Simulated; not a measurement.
{"material": "Pna2₁ CdP₂(100) on P4/nmm SnO(001)", "family": "junctions of semiconductors and insulators", "design": {"substrate": "SnO", "film": "CdP2", "fit": 1}, "method": "One abrupt interface between two stoichiometric slabs in vacuum, at 0 K, with the film strained to the substrate. Indices are on the axes of each space group's standard setting. Each crystal was relaxed beforehand in r²SCAN+rVV10 in VASP. The learned potential PET-MAD ranked its faces and endings, and with D3 chose the arrangement, and but for magnetic metals and some other magnets set the film's thinning and inner displacements and each slab's far face, which DFT holds as they are. r²SCAN+rVV10 in our DFT code (PAW, 480 eV, dipole correction) relaxed up to 6 Å on each side of the interface, and the same atoms of each slab alone, for up to three pairs of endings. The values are those of the pair with the highest work of separation less the cost of its two cuts, which is the potential's less what the bare slabs gain in DFT. Band edges are those of the unstrained bulk crystals in HSE06, plus any spin–orbit shift from r²SCAN in VASP, lined up by the atoms' potentials in each slab's middle, and followed to the interface along any field there.", "check_against_measurements": {"summary": "The valence offsets were compared with published measurements on 103 pairs, whatever face was measured, and the conduction offsets on 40, many of them derived from measured gaps. They were 0.91 and 0.93 eV off (root mean square). Half of the valence offsets were within 0.38 eV, but 19 missed by over 1 eV, and the worst by 3.9 eV. Sorted afterwards, those with a face that is said to be made neutral by a partly filled plane, or with a warning of a field, did no better than predicting no change, and those with a gap of over 6 eV were about 1.2 eV off. The work and the dipole are unchecked. About a fifth of the library was added after this comparison: most of its magnets, ordered alloys and semimetals, every crystal of over 24 atoms, and those with Pr, Nd or a noble gas.", "properties": {"valence offset": {"bar": "missed, with a mean error in a change of 0.92 eV, against a bar of 0.35 and 1.76 for predicting no change", "least_change_taken_as_resolved": "0.95 eV"}, "conduction offset": {"bar": "missed, with a mean error in a change of 0.70 eV, against a bar of 0.35 and 1.42 for predicting no change", "least_change_taken_as_resolved": "0.95 eV"}}}, "warnings": ["Nothing tests how far the two crystals would react in time, or whether this interface could be grown. Other faces, endings or oxygen contents can give very different values."], "caution": "Some of these results are doubtful; see the notes after them.", "substrate": {"formula": "SnO", "space_group": "P4/nmm", "lattice_lengths_A": [3.797, 3.797, 4.771], "face": "(001)", "cells_in_the_ending": 1, "outer_planes_before_relaxing": "Sn, O₂ at 1.2 Å, Sn at 2.3 Å", "on_the_relaxed_bare_face": "each element's outermost atom lies at a depth of 0.0 Å for Sn and 1.2 Å for O", "hse06_gap_eV": 0.24, "r2scan_rvv10_gap_without_spin_orbit_coupling_eV": -0.01, "spin_orbit_coupling_included": true, "bare_ionisation_energy_eV": 4.38, "bare_electron_affinity_eV": 4.14}, "film": {"formula": "CdP2", "space_group": "Pna2_1", "lattice_lengths_A": [9.919, 5.402, 5.17], "face": "(100)", "cells_in_the_ending": 1, "outer_planes_before_relaxing": "Cd, P at 0.3 Å, P₂ at 1.5 Å, P at 2.7 Å", "on_the_relaxed_bare_face": "each element's outermost atom lies at a depth of 0.0 Å for P and 0.3 Å for Cd", "note": "The lattice lengths are the unstrained crystal's, and the bare levels the strained film's.", "hse06_gap_eV": 2.12, "r2scan_rvv10_gap_without_spin_orbit_coupling_eV": 1.6, "spin_orbit_coupling_included": true, "bare_ionisation_energy_eV": 5.08, "bare_electron_affinity_eV": 2.96}, "fit": "1 cell of CdP₂(100) on 2 of SnO(001), with [010] along [110], in 28.8 Å² and 64 atoms; the film is strained by +3.9% and −0.6% in the plane and −1.3% along its normal", "values": {"valence_offset_eV": -0.32, "conduction_offset_eV": 1.55, "work_of_separation_J_per_m2": 0.47, "shortest_distance_across_A": 3.19, "interface_dipole_eV": 0.38, "alignment": "straddling (type I), with the lower conduction edge in SnO and the higher valence edge in SnO"}, "standard_errors": {}, "definitions": {"valence_offset_eV": "The film's valence edge less the substrate's.", "conduction_offset_eV": "The film's conduction edge less the substrate's.", "work_of_separation_J_per_m2": "The energy to part the interface into two relaxed slabs, with the film still strained.", "shortest_distance_across_A": "The shortest distance between an atom of the substrate and one of the film.", "interface_dipole_eV": "How far joining raises the film's levels against the substrate's, from where a common vacuum level puts them."}, "search": ["the learned potential PET-MAD, with D3's dispersion, relaxed 32 placings, and has a work of separation of 0.52 J/m² for this one", "SnO ends, before relaxing and in one cell of its face, in Sn, O₂ at 1.2 Å, Sn at 2.3 Å", "CdP₂ ends, before relaxing and in one cell of its face, in Cd, P at 0.3 Å, P₂ at 1.5 Å, P at 2.7 Å"], "other_endings": [], "bonding": "shortest distance across 3.19 Å (Cd–Sn, the film's atom first); contacts within 1.17 times their covalent radii and 0.7 Å of both atoms' shortest: Cd–Sn 6.9 per nm² at 3.19–3.31 Å", "structure": {"cell_A": [[3.797, 3.797, 0.0], [-3.797, 3.797, 0.0], [0.0, 0.0, 56.0]], "symbols": "Sn O O Sn Sn O O Sn Sn O O Sn Sn O O Sn Sn O O Sn Sn O O Sn Sn O O Sn Sn O O Sn Sn O O Sn Sn O O Sn Cd P P P P Cd Cd P P P P Cd Cd P P P P Cd Cd P P P P Cd", "substrate_atoms": 40, "positions_from_the_learned_potential_A": [[-0.0, 1.9, 7.18], [3.79, 3.8, 8.34], [1.89, 1.9, 8.34], [-1.9, 3.8, 9.49], [0.0, 1.9, 12.08], [0.0, 0.0, 13.23], [1.9, 1.9, 13.23], [-1.9, 3.8, 14.39], [0.0, 1.9, 16.85], [0.0, 0.0, 18.0], [1.9, 1.9, 18.0], [-1.9, 3.8, 19.16], [0.0, 1.9, 21.62], [0.0, 0.0, 22.78], [1.9, 1.9, 22.78], [-1.9, 3.8, 23.93], [-0.02, 1.9, 26.63], [-3.79, 3.79, 27.8], [-1.9, 5.69, 27.68], [-1.91, 3.84, 28.92], [-0.0, 5.7, 7.18], [-0.01, 3.8, 8.34], [1.89, 5.7, 8.34], [1.89, 3.8, 9.49], [-0.0, 5.7, 12.08], [0.0, 3.8, 13.23], [-1.9, 1.9, 13.23], [1.9, 3.8, 14.39], [-0.0, 5.7, 16.85], [0.0, 3.8, 18.0], [-1.9, 1.9, 18.0], [1.9, 3.8, 19.16], [-0.0, 5.7, 21.62], [0.0, 3.8, 22.78], [-1.9, 1.9, 22.78], [1.9, 3.8, 23.93], [0.03, 5.69, 26.64], [0.0, 3.8, 27.82], [-1.89, 1.9, 27.92], [1.9, 3.75, 28.94], [1.93, 5.57, 48.54], [0.67, 1.83, 48.82], [0.81, 3.56, 47.52], [-2.8, 3.89, 47.45], [-0.97, 4.2, 46.32], [2.84, 2.97, 45.99], [-0.97, 2.98, 44.1], [2.84, 4.19, 43.77], [1.02, 3.83, 42.65], [-2.97, 3.65, 42.57], [0.49, 5.62, 41.44], [1.7, 1.84, 41.12], [1.7, 5.64, 39.2], [0.5, 1.83, 38.88], [0.83, 3.65, 37.75], [-2.78, 3.83, 37.67], [-0.96, 4.19, 36.54], [2.83, 2.98, 36.22], [-0.97, 2.98, 34.32], [2.84, 4.19, 34.01], [1.01, 3.85, 32.88], [-2.98, 3.6, 32.8], [0.64, 5.62, 31.59], [-1.95, 5.59, 31.49]], "relaxed_positions_A": [[-0.0, 1.9, 7.18], [3.79, 3.8, 8.34], [1.89, 1.9, 8.34], [-1.9, 3.8, 9.49], [0.0, 1.9, 12.08], [0.0, 0.0, 13.23], [1.9, 1.9, 13.23], [-1.9, 3.8, 14.39], [0.0, 1.9, 16.85], [0.0, 0.0, 18.0], [1.9, 1.9, 18.0], [-1.9, 3.8, 19.16], [0.0, 1.9, 21.62], [0.0, 0.0, 22.78], [1.9, 1.9, 22.78], [-1.9, 3.8, 23.93], [-0.04, 1.91, 26.51], [-3.82, 3.8, 27.67], [-1.92, 5.7, 27.55], [-1.93, 3.84, 28.81], [-0.0, 5.7, 7.18], [-0.01, 3.8, 8.34], [1.89, 5.7, 8.34], [1.89, 3.8, 9.49], [0.0, 5.7, 12.08], [0.0, 3.8, 13.23], [-1.9, 1.9, 13.23], [1.9, 3.8, 14.39], [0.0, 5.7, 16.85], [0.0, 3.8, 18.0], [-1.9, 1.9, 18.0], [1.9, 3.8, 19.16], [0.0, 5.7, 21.62], [0.0, 3.8, 22.78], [-1.9, 1.9, 22.78], [1.9, 3.8, 23.93], [0.0, 5.7, 26.51], [-0.02, 3.81, 27.68], [-1.9, 1.91, 27.76], [1.87, 3.77, 28.83], [1.97, 5.53, 48.5], [0.7, 1.8, 48.79], [0.85, 3.53, 47.48], [-2.76, 3.86, 47.41], [-0.93, 4.16, 46.28], [2.88, 2.93, 45.95], [-0.93, 2.95, 44.06], [2.88, 4.16, 43.73], [1.06, 3.8, 42.61], [-2.93, 3.61, 42.54], [0.53, 5.59, 41.41], [1.74, 1.81, 41.08], [1.74, 5.61, 39.16], [0.53, 1.79, 38.84], [0.87, 3.62, 37.71], [-2.74, 3.8, 37.64], [-0.92, 4.16, 36.51], [2.87, 2.95, 36.18], [-0.93, 2.94, 34.27], [2.87, 4.16, 33.95], [1.04, 3.86, 32.81], [-2.93, 3.59, 32.75], [0.68, 5.62, 31.5], [-1.92, 5.59, 31.48]], "largest_force_eV_per_A": 0.074}, "notes_on_the_results": {"warnings": ["r²SCAN all but closes SnO's gap, so its edges are less sure."]}, "run_times": ["structure search with the learned potential PET-MAD and D3 (64 atoms): 147 s on 16 vCPUs (Intel Xeon).", "r²SCAN+rVV10 potentials and edges of a bulk crystal in our DFT code, 2 runs (4 to 12 atoms): 7 s each on 16 vCPUs (AMD EPYC, Intel Xeon).", "HSE06 band edges of a bulk crystal in our DFT code, 2 runs (4 to 12 atoms): 8 to 13 s each on 16 vCPUs (AMD EPYC).", "r²SCAN+rVV10 relaxation of a slab in our DFT code, 3 runs (24 to 64 atoms): 26 to 117 s each on 16 vCPUs (AMD EPYC).", "r²SCAN+rVV10 single point of a slab in our DFT code, 3 runs (24 to 64 atoms): 12 to 110 s each on 16 vCPUs (AMD EPYC)."]}